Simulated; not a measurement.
{"series": "Core-level shifts of Sn in bixbyite In₂O₃", "what_changes": "its site, its partner and the charge", "about": "These values are gathered from the members' own records, and the series may have further members that aren't given here. A pair of members is compared in the methods that have both. The methods disagree on it if two put it in opposite orders, each by more than any stated margin, and it's otherwise too close to tell if one is within that margin. Signs are counted likewise. A percentage is null where the mean size is within the margin. Agreement between methods doesn't show that they're right.", "quantities": [{"quantity": "its Sn 3d shift, against the line of Sn_In(+1) in the same crystal, in eV", "methods_and_checks": ["Each is a ΔSCF shift in VASP, with a whole core hole, on r²SCAN's structure in a cell of 160 sites, and is positive for a higher binding energy. A small v is a vacancy. This method missed its lab check: r²SCAN's shifts of hosts' atoms were a mean 56% off those measured for the same bonds at surfaces, at interfaces and in films, mostly too large at charged defects and too small at neutral ones, and its shifts of guests were 89% off. That of Si–H in silicon had the wrong sign, and no metal's line was checked."], "members": [{"member": "Mg_In–Sn_In(0)", "note": "The Sn has 6 O at 2.06 to 2.11 Å. The site of In that holds Mg is of kind 2 of 2, which has 6 O at 2.13 to 2.23 Å in the perfect crystal. The site of In that holds Sn is of kind 1 of 2, which has 6 O at 2.18 Å in the perfect crystal.", "r²SCAN": -0.45, "HSE06": -0.46, "PBEsol": -0.43}, {"member": "N_O–Sn_In(0)", "note": "The Sn has 1 N at 2.07 Å and 5 O at 2.12 to 2.13 Å. The site of In that holds Sn is of kind 1 of 2, which has 6 O at 2.18 Å in the perfect crystal.", "r²SCAN": -0.73, "HSE06": -0.75, "PBEsol": -0.67}, {"member": "Sn_In–F_i(0)", "note": "The Sn has 6 O at 2.01 to 2.11 Å. The site of In that holds Sn is of kind 1 of 2, which has 6 O at 2.18 Å in the perfect crystal.", "r²SCAN": -0.44, "HSE06": -0.45, "PBEsol": -0.42}, {"member": "Sn_In–O_i(+1)", "note": "The Sn has 6 O at 2.02 to 2.15 Å. The site of In that holds Sn is of kind 2 of 2, which has 6 O at 2.13 to 2.23 Å in the perfect crystal.", "r²SCAN": -0.02, "HSE06": 0.0, "PBEsol": -0.03}, {"member": "Sn_In–O_i(-1)", "note": "The Sn has 7 O at 2.06 to 2.30 Å. The site of In that holds Sn is of kind 2 of 2, which has 6 O at 2.13 to 2.23 Å in the perfect crystal.", "r²SCAN": -0.89, "HSE06": -0.9, "PBEsol": -0.87}, {"member": "Sn_In–Zn_In(0)", "note": "The Sn has 6 O at 2.05 to 2.11 Å. The site of In that holds Zn is of kind 2 of 2, which has 6 O at 2.13 to 2.23 Å in the perfect crystal. The site of In that holds Sn is of kind 1 of 2, which has 6 O at 2.18 Å in the perfect crystal.", "r²SCAN": -0.5, "HSE06": -0.51, "PBEsol": -0.47}, {"member": "Sn_In–v_In(-2)", "note": "The Sn has 6 O at 2.01 to 2.20 Å. The empty site of In is of kind 1 of 2, which has 6 O at 2.18 Å in the perfect crystal. The site of In that holds Sn is of kind 2 of 2, which has 6 O at 2.13 to 2.23 Å in the perfect crystal.", "r²SCAN": -1.15, "HSE06": -1.16, "PBEsol": -1.11}], "agreement": {"margin": 0.1, "all methods": {"on_each_member's_sign": {"agree": 6, "disagree": 0, "too_close_to_tell": 1}, "on_each_pair's_order": {"agree": 18, "disagree": 0, "too_close_to_tell": 3}}, "HSE06 against r²SCAN": {"on_each_member's_sign": {"agree": 6, "disagree": 0, "too_close_to_tell": 1}, "on_each_pair's_order": {"agree": 18, "disagree": 0, "too_close_to_tell": 3}, "mean_difference": -0.00714, "mean_absolute_difference_as_percent_of_the_mean_size": 2.2, "mean_absolute_difference_in_changes_between_members_as_percent_of_their_mean_size": 2.6}, "PBEsol against r²SCAN": {"on_each_member's_sign": {"agree": 6, "disagree": 0, "too_close_to_tell": 1}, "on_each_pair's_order": {"agree": 18, "disagree": 0, "too_close_to_tell": 3}, "mean_difference": 0.0257, "mean_absolute_difference_as_percent_of_the_mean_size": 4.8, "mean_absolute_difference_in_changes_between_members_as_percent_of_their_mean_size": 5.7}}}]}